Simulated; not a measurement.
{"material": "amorphous Al₅₇Si₄₃ oxynitride with 26% N", "family": "silicate, aluminate and oxynitride glasses", "design": {"Al": 57, "Mg": 0, "Sr": 0, "La": 0, "Y": 0, "Sc": 0, "Ta": 0, "Ti": 0, "nitrogen": 26}, "nominal_atomic_percent": {"Al": 22.64, "Si": 17.08, "O": 44.61, "N": 15.67}, "method": "One small cell of this glass, which a learned potential quenched from the melt. r²SCAN in the DFT code relaxed the atoms without spin, in a cell whose volume the potential had set, and HSE06 was run on the result. A gap lies between a cell's highest filled and lowest empty levels at Γ, so tail and defect states count. The formation energy is from the elements' crystals and O₂ and N₂ molecules, with no correction. The quench is many orders of magnitude faster than any real melt's, and the glass has no hydrogen or pores, so a deposited film may be denser or lighter. This composition may crystallise, unmix or lose nitrogen when it is really melted.", "check_against_measurements": "None of these values has been checked against measurements.", "atoms_in_the_cell": {"Al": 18, "N": 12, "O": 35, "Si": 13}, "shows_crystalline_order": false, "formation_energy_ev_per_atom": -2.45, "r2scan_gap_ev": 3.487, "hse06_gap_ev": 4.412, "relaxation": {"converged": true, "steps": 7, "energy_change_ev": -0.102, "largest_force_left_ev_per_angstrom": 0.01}, "structure_from_the_learned_potential": {"cubic_cell_side_angstrom": 9.791, "positions_angstrom": {"Al": [[1.529, 2.265, 2.046], [0.526, 1.546, 5.129], [8.661, 6.593, 6.091], [0.339, 8.515, 4.278], [8.026, 0.563, 5.972], [2.854, 0.28, 6.968], [5.247, 1.694, 5.121], [9.194, 3.019, 9.413], [3.88, 7.084, 6.013], [8.494, 3.742, 4.941], [4.062, 4.296, 1.543], [3.479, 9.146, 4.124], [3.066, 2.818, 6.401], [6.18, 3.435, 9.604], [8.684, 8.293, 1.222], [6.444, 4.109, 2.407], [2.867, 6.672, 9.475], [1.342, 7.736, 2.035]], "N": [[0.997, 5.997, 2.567], [2.777, 5.98, 4.78], [1.355, 5.723, 9.717], [2.735, 1.021, 1.257], [5.063, 5.563, 5.793], [7.634, 9.618, 7.687], [6.782, 4.849, 0.788], [2.459, 3.816, 1.977], [5.175, 2.79, 1.407], [6.512, 0.368, 4.999], [6.819, 7.634, 1.394], [5.668, 4.226, 8.026]], "O": [[0.218, 3.394, 1.133], [7.468, 2.279, 9.261], [7.516, 7.672, 5.337], [7.772, 9.779, 0.595], [9.658, 1.378, 8.96], [4.201, 1.411, 6.586], [1.963, 8.627, 3.447], [2.89, 7.996, 0.862], [5.466, 9.092, 9.191], [4.895, 4.92, 3.057], [9.597, 6.805, 7.539], [7.783, 5.009, 6.086], [8.776, 6.723, 0.214], [9.067, 4.473, 8.553], [5.304, 0.118, 1.828], [0.681, 8.882, 0.681], [7.698, 3.755, 3.439], [2.997, 8.754, 5.836], [4.073, 1.056, 3.684], [0.246, 6.896, 4.981], [2.494, 9.531, 8.542], [5.435, 8.232, 6.67], [1.776, 1.613, 6.343], [0.384, 4.358, 4.806], [3.696, 3.355, 4.862], [8.792, 2.198, 5.752], [9.366, 8.299, 2.769], [6.246, 3.081, 5.595], [2.981, 3.964, 7.669], [3.58, 6.562, 7.819], [6.721, 6.931, 8.527], [0.869, 1.619, 3.476], [9.615, 9.694, 5.404], [4.034, 5.32, 0.044], [4.861, 8.033, 4.273]], "Si": [[6.168, 8.536, 5.135], [7.092, 6.396, 0.298], [2.199, 9.495, 0.315], [6.378, 8.456, 7.985], [9.712, 5.908, 8.848], [4.158, 4.972, 8.123], [6.199, 4.485, 6.417], [4.079, 4.927, 4.547], [1.181, 5.679, 4.259], [1.227, 4.79, 1.403], [6.198, 9.054, 0.865], [4.287, 1.369, 1.971], [8.167, 0.782, 8.962]]}}, "structure_relaxed_by_dft": {"cubic_cell_side_angstrom": 9.791, "positions_angstrom": {"Al": [[1.523, 2.271, 2.043], [0.525, 1.548, 5.109], [8.658, 6.596, 6.097], [0.324, 8.495, 4.274], [8.016, 0.57, 5.945], [2.861, 0.273, 6.957], [5.245, 1.722, 5.141], [9.194, 3.043, 9.418], [3.872, 7.05, 5.996], [8.486, 3.732, 4.947], [4.061, 4.293, 1.555], [3.474, 9.135, 4.115], [3.073, 2.809, 6.401], [6.178, 3.45, 9.612], [8.668, 8.319, 1.216], [6.473, 4.137, 2.433], [2.875, 6.665, 9.469], [1.309, 7.711, 2.03]], "N": [[0.991, 5.982, 2.587], [2.771, 5.919, 4.807], [1.348, 5.738, 9.727], [2.726, 1.015, 1.246], [5.079, 5.549, 5.788], [7.611, 9.662, 7.672], [6.772, 4.862, 0.798], [2.462, 3.818, 2.014], [5.171, 2.792, 1.418], [6.499, 0.375, 4.97], [6.814, 7.653, 1.414], [5.666, 4.221, 8.021]], "O": [[0.226, 3.4, 1.133], [7.478, 2.311, 9.261], [7.519, 7.69, 5.341], [7.767, 0.008, 0.574], [9.662, 1.401, 8.946], [4.211, 1.408, 6.612], [1.956, 8.604, 3.439], [2.889, 7.992, 0.852], [5.469, 9.113, 9.191], [4.909, 4.911, 3.062], [9.575, 6.842, 7.554], [7.801, 5.008, 6.094], [8.762, 6.732, 0.229], [9.058, 4.496, 8.558], [5.309, 0.128, 1.823], [0.676, 8.878, 0.68], [7.755, 3.76, 3.414], [2.987, 8.741, 5.827], [4.055, 1.049, 3.667], [0.249, 6.872, 4.987], [2.493, 9.514, 8.534], [5.427, 8.257, 6.671], [1.785, 1.606, 6.318], [0.4, 4.312, 4.807], [3.782, 3.313, 4.881], [8.803, 2.192, 5.766], [9.36, 8.273, 2.76], [6.301, 3.081, 5.602], [2.97, 3.955, 7.665], [3.581, 6.537, 7.814], [6.722, 6.967, 8.542], [0.85, 1.621, 3.457], [9.612, 9.692, 5.389], [4.012, 5.292, 0.038], [4.858, 8.028, 4.276]], "Si": [[6.162, 8.544, 5.128], [7.086, 6.413, 0.311], [2.198, 9.482, 0.31], [6.371, 8.481, 7.979], [9.71, 5.934, 8.854], [4.148, 4.948, 8.121], [6.22, 4.483, 6.422], [4.096, 4.903, 4.552], [1.175, 5.647, 4.274], [1.233, 4.796, 1.417], [6.186, 9.059, 0.858], [4.274, 1.364, 1.964], [8.16, 0.814, 8.946]]}}, "run_times": ["a learned potential's quench at 7 K/ps in LAMMPS, 4 melts to a run, 4 runs (398 to 403 atoms): 3,662 to 4,391 s each on 4 vCPUs (AMD EPYC, Intel Xeon).", "a learned potential's quench of 6 small cells in LAMMPS (78 atoms): 215 s on 4 vCPUs (AMD EPYC).", "r²SCAN relaxation, 6 runs (78 to 83 atoms): 27 to 46 s each on 16 vCPUs (AMD EPYC, Intel Xeon).", "r²SCAN single point, 6 runs (78 to 83 atoms): 6 to 13 s each on 16 vCPUs (AMD EPYC, Intel Xeon).", "HSE06 single point, 6 runs (78 to 83 atoms): 16 to 32 s each on 16 vCPUs (AMD EPYC, Intel Xeon)."]}